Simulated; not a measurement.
{"property": "segregation of a dopant, solute or vacancy to a planar fault", "host": "ZnS", "host_structure": "zinc-blende", "fault": "intrinsic stacking fault on (1 1 1)", "guest": "interstitial H, at a charge of +1", "series": ["Interstitials at the intrinsic stacking fault on (1 1 1) in zinc-blende ZnS"], "definition": "A segregation energy is that of the cell with the guest at a site, less that with it at the reference, 11.1 Å from the fault's middle. A negative one means that the fault binds the guest. The cell has a uniform background of opposite charge, and no free carriers. The record is for this charge alone, which needn't be the stable one. The fault is polar: in r²SCAN an electron's potential energy steps by +0.022 eV across it, as the height rises towards the cation face. So a positive guest lies 0.022 eV higher anywhere below the fault, until free carriers screen the step. Its energies are shifted to count from the crystal on the other side, with the repeated cell's own field taken out. Every method takes r²SCAN's step, so they agree more than they otherwise would.", "method": "r²SCAN, with plane waves and PAW, in a fixed periodic cell of 192 sites, in which the faults lie 25 Å apart and the guest 13.2 Å from its images. The learned potential PET-MAD, which knows no charge, relaxed 31 starts, in the empty spheres and bonds near the fault and far from it. r²SCAN relaxed every atom from 15 starts, among them the potential's lowest forms, shaken and without symmetry. The plane waves faded out smoothly about a cutoff of 510 eV, with Gaussian smearing of 0.01 eV, and energies are taken to zero width. The k-mesh was 2×2×1, shifted off Γ. The DFT code's search for lower electronic states ran on each final structure, and included magnetic ones. HSE06 and PBEsol repeated the main sites as single points on r²SCAN's structures, at 480 and 480 eV. The structures were scaled by 0.994 for PBEsol, which brings the pure host to that functional's own volume. There is no spin–orbit coupling, and no vibration or temperature. Neighbours are listed out to 2.85 Å, or to 1.22 times the nearest one's distance if that is more.", "known_errors": "No segregation energy has been checked against a measurement. Wider or longer cells moved ten guests' energies by 0.003 eV (3%) on average, and at most by 0.019. A search with about three times the starts, and harder shakes, changed one of 32 cases drawn at random by over 0.01 eV: an interstitial H, by 0.08. None of those guests had a lone pair.", "doubts": ["Some of these results are doubtful; see the notes after them."], "segregation_energy_on_the_lowest_site_found_in_the_fault's_own_layers_eV": {"r2SCAN": -0.067, "HSE06": -0.079, "PBEsol": -0.066}, "agreement": "The methods agree on the sign. They span 0.013, or 18% of their mean size.", "sites": [{"height_ang": -0.14, "segregation_energy_eV": {"r2SCAN": 0.021}, "r2SCAN": {"neighbours_ang": "1 S at 1.343, 1 Zn at 2.126", "bader_charge_e": -0.05, "gap_on_a_mesh_that_misses_the_band_edges_eV": 3.13}}, {"height_ang": -1.39, "segregation_energy_eV": {"r2SCAN": 0.014}, "r2SCAN": {"neighbours_ang": "1 S at 1.343, 1 Zn at 2.110", "bader_charge_e": -0.05, "gap_on_a_mesh_that_misses_the_band_edges_eV": 3.13}}, {"height_ang": 1.71, "segregation_energy_eV": {"r2SCAN": -0.067, "HSE06": -0.079, "PBEsol": -0.066}, "r2SCAN": {"neighbours_ang": "1 S at 1.343, 1 Zn at 2.227", "bader_charge_e": -0.03, "gap_on_a_mesh_that_misses_the_band_edges_eV": 3.22}}, {"height_ang": 2.14, "segregation_energy_eV": {"r2SCAN": 0.128}, "r2SCAN": {"neighbours_ang": "1 S at 1.348, 1 Zn at 2.529, 2 Zn at 2.550, 2 S at 2.692", "bader_charge_e": 0.02, "gap_on_a_mesh_that_misses_the_band_edges_eV": 3.12}}, {"height_ang": 2.99, "segregation_energy_eV": {"r2SCAN": 0.017}, "r2SCAN": {"neighbours_ang": "1 S at 1.342, 1 Zn at 2.117", "bader_charge_e": -0.05, "gap_on_a_mesh_that_misses_the_band_edges_eV": 3.13}}, {"height_ang": -4.51, "segregation_energy_eV": {"r2SCAN": 0.033}, "r2SCAN": {"neighbours_ang": "1 S at 1.343, 1 Zn at 2.108", "bader_charge_e": -0.05, "gap_on_a_mesh_that_misses_the_band_edges_eV": 3.11}}, {"height_ang": 4.83, "segregation_energy_eV": {"r2SCAN": -0.063}, "r2SCAN": {"neighbours_ang": "1 S at 1.343, 1 Zn at 2.233", "bader_charge_e": -0.03, "gap_on_a_mesh_that_misses_the_band_edges_eV": 3.22}}, {"height_ang": 9.26, "segregation_energy_eV": {"r2SCAN": 0.011}, "r2SCAN": {"neighbours_ang": "1 S at 1.343, 1 Zn at 2.112", "bader_charge_e": -0.06, "gap_on_a_mesh_that_misses_the_band_edges_eV": 3.1}}, {"height_ang": -10.72, "segregation_energy_eV": {"r2SCAN": 0.022}, "r2SCAN": {"neighbours_ang": "1 S at 1.343, 1 Zn at 2.117", "bader_charge_e": -0.06, "gap_on_a_mesh_that_misses_the_band_edges_eV": 3.1}}, {"height_ang": 11.09, "role": "the reference", "stands_at_eV": 0.0, "r2SCAN": {"neighbours_ang": "1 S at 1.343, 1 Zn at 2.118", "bader_charge_e": -0.05, "gap_on_a_mesh_that_misses_the_band_edges_eV": 3.11}}, {"height_ang": 11.5, "segregation_energy_eV": {"r2SCAN": 0.162}, "r2SCAN": {"neighbours_ang": "1 S at 1.348, 1 Zn at 2.512, 2 Zn at 2.537, 1 S at 2.670, 2 S at 2.705", "bader_charge_e": 0.04, "gap_on_a_mesh_that_misses_the_band_edges_eV": 3.14}}], "clean_fault_r2SCAN": {"energy_mJ_per_m2": 12.4, "expansion_along_the_normal_ang": 0.019, "volume_for_each_site_ang3": 19.59}, "perfect_crystal_r2SCAN": {"space_group": "F-43m (216)", "unstrained_cell_to_which_the_indices_refer": {"a_ang": 5.39, "b_ang": 5.39, "c_ang": 5.39, "alpha": 90.0, "beta": 90.0, "gamma": 90.0}, "bulk_modulus_at_fixed_shape_and_sites_GPa": 79, "unstrained_gap_eV": 2.71}, "structures_r2SCAN": {"about": "The atoms are those nearest the guest, in Å from it, with z along the fault's normal.", "cell_ang": [[11.435, -6.602, 0.0], [0.0, 13.203, 0.0], [0.0, 0.0, 24.915]], "at_a_height_of_1.71_ang": ["H 0.000 0.000 0.000", "S 0.000 0.000 1.343", "Zn 0.000 -0.001 -2.227", "Zn -2.029 -1.172 1.877", "Zn 0.000 2.343 1.877", "Zn 2.029 -1.172 1.877", "S 0.000 2.259 -2.143", "S -1.957 -1.131 -2.143", "S 1.957 -1.131 -2.143", "S 1.914 3.305 1.014", "S -1.914 3.305 1.014", "S 3.820 0.004 1.014", "S -3.820 0.004 1.013", "S -1.906 -3.311 1.014", "S 1.906 -3.311 1.014", "Zn 1.940 3.311 -1.322", "Zn 3.838 0.023 -1.322", "Zn -3.838 0.023 -1.322", "Zn -1.940 3.311 -1.322", "Zn -1.898 -3.337 -1.322", "Zn 1.898 -3.337 -1.322"], "at_the_reference": ["H 0.000 0.000 0.000", "S 0.001 0.000 1.343", "Zn 0.001 0.000 -2.118", "Zn -2.036 -1.176 1.851", "Zn 0.001 2.352 1.851", "Zn 2.038 -1.176 1.851", "S -1.947 1.124 -2.177", "S 1.949 1.124 -2.177", "S 0.001 -2.249 -2.177", "S -1.905 -3.308 0.974", "S -3.816 0.003 0.974", "S -1.911 3.304 0.974", "S 1.913 3.304 0.974", "S 1.907 -3.308 0.974", "S 3.819 0.003 0.974", "Zn -1.943 -3.308 -1.360", "Zn -3.836 -0.030 -1.360", "Zn -1.891 3.338 -1.360", "Zn 1.893 3.338 -1.360", "Zn 1.946 -3.308 -1.360", "Zn 3.838 -0.030 -1.360"]}, "notes_on_the_results": {"doubts": ["A site over 4 Å from the fault lies 0.06 eV below the reference. It may be a real trap, or a form that the search missed in the perfect crystal, which would make the binding too strong."]}, "run_times": ["r²SCAN relaxation of the perfect crystal, in the DFT code (2 atoms): 7 s on 8 vCPUs (AMD EPYC).", "r²SCAN relaxation of a fault, with single points of it and of the perfect crystal, in the DFT code, 2 runs (16 to 28 atoms): 29 to 82 s each on 16 vCPUs (AMD EPYC).", "a search of a guest's sites and forms on the learned potential PET-MAD (192 atoms): 281 s on 16 vCPUs (AMD EPYC).", "r²SCAN runs of the wide cell without a guest, in the DFT code, 2 runs (192 atoms): 20 to 81 s each on 16 vCPUs (AMD EPYC).", "r²SCAN relaxation and single point of a guest at one site, in the DFT code, 15 runs (193 atoms): 301 to 993 s each on 16 vCPUs (AMD EPYC, Intel Xeon).", "HSE06 single points on r²SCAN's structures, in the DFT code (193 atoms): 1,594 s on 32 vCPUs (Intel Xeon).", "PBEsol search for the perfect crystal's volume, in the DFT code (2 atoms): 4 s on 8 vCPUs (AMD EPYC).", "PBEsol single points on r²SCAN's structures, in the DFT code, 2 runs (193 atoms): 243 to 324 s each on 16 vCPUs (Intel Xeon)."]}